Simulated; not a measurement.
{"material": "P6₃/mcm Y₅Ge₃(10-10) on F-43m BN(110)", "family": "metals on semiconductors and insulators", "design": {"substrate": "BN F-43m", "film": "Y5Ge3", "fit": 1}, "method": "One abrupt interface between two stoichiometric slabs in vacuum, at 0 K, with the film strained to the substrate. Indices are on the axes of each space group's standard setting. Each crystal was relaxed beforehand in r²SCAN+rVV10 in VASP. The learned potential PET-MAD ranked its faces and endings, and with D3 chose the arrangement, and but for magnetic metals and some other magnets set the film's thinning and inner displacements and each slab's far face, which DFT holds as they are. r²SCAN+rVV10 in our DFT code (PAW, 480 eV, dipole correction) relaxed up to 6 Å on each side of the interface, and the same atoms of each slab alone, for up to three pairs of endings. The values are those of the pair with the highest work of separation less the cost of its two cuts, which is the potential's less what the bare slabs gain in DFT. Band edges are those of the unstrained bulk crystals in HSE06, plus any spin–orbit shift from r²SCAN in VASP, lined up by the atoms' potentials in each slab's middle, and followed to the interface along any field there.", "check_against_measurements": {"summary": "The barriers were compared with published measurements on 249 pairs, whatever face was measured and with a pair's two barriers related by its measured gap, and were 0.45 eV off for electrons and 0.53 for holes (root mean square), with the largest misses on wide gaps. Their differences between two substrates under one metal beat predicting none, though for electrons only narrowly without the gaps of over 5 eV, but those between two metals on one substrate didn't: they were 0.44 eV off against 0.38, though 70% of those measured at 0.2 eV or more had the right sign. The works were compared with those of 62 pairs, mostly from liquid drops on ceramics or glass and then raised by 28% (the median by which the solid metals' calculated surface energies exceed their liquids' measured surface tensions), and were 0.76 J/m² too high on average, most of all on nitrides, SiC and diamond, and their differences were worse than predicting none (1.04 against 0.54 J/m²). The dipole is unchecked. Where two metals' barriers were calculated to differ by 0.65 eV or more, the measured difference was typically a third of that, so a ranking of metals is the calculation's, and may not hold in real contacts. The 25 electron barriers that were calculated at 0.6 eV or less, with 1.5 eV or more for holes, were 0.5 eV too low on average. About a fifth of the library was added after this comparison: most of its magnets, ordered alloys and semimetals, every crystal of over 24 atoms, and those with Pr, Nd or a noble gas. Eleven electron barriers with those metals, seven of them Cr's, were then 0.77 eV off, or 0.43 without Cr on BN, which was 2.2 eV too low. Three more were stopped unfinished.", "properties": {"electron barrier": {"bar": "missed, with an error in a change of substrate of 0.63 eV, against a bar of 0.40 and 1.31 for predicting no change", "least_change_taken_as_resolved": "0.65 eV"}, "hole barrier": {"bar": "missed, with an error in a change of substrate of 0.80 eV, against a bar of 0.40 and 1.71 for predicting no change", "least_change_taken_as_resolved": "0.8 eV"}}, "failed": {"a barrier's change between two metals on one substrate": "an error of 0.44 eV, against a bar of 0.40 and 0.38 for predicting no change", "work of separation": "an error in a change of 1.04 J/m², against a bar of 0.45 and 0.54 for predicting no change"}}, "known_limit": "Against measurements of liquid metals on crystals with a gap, this method's works of separation did worse than predicting no change. They are those of ideal, clean faces, and can be many times the measured ones, above all on diamond, SiC and nitrides. Our DFT code often warns that a k-mesh, which is shifted off Γ, lacks the crystal's symmetry. For 107 bulk crystals with that warning, the HSE06 gaps were within 0.1 eV of VASP's. Its effect on the slabs is untested.", "warnings": ["Nothing tests how far the two crystals would react in time, or whether this interface could be grown. Other faces, endings or oxygen contents can give very different values."], "substrate": {"formula": "BN", "space_group": "F-43m", "lattice_lengths_A": [3.611, 3.611, 3.611], "face": "(110)", "cells_in_the_ending": 1, "outer_planes_before_relaxing": "BN, BN at 1.3 Å, BN at 2.6 Å", "on_the_relaxed_bare_face": "each element's outermost atom lies at a depth of 0.0 Å for N and 0.2 Å for B", "hse06_gap_eV": 5.79, "r2scan_rvv10_gap_without_spin_orbit_coupling_eV": 4.96, "spin_orbit_coupling_included": false, "bare_ionisation_energy_eV": 7.97, "bare_electron_affinity_eV": 2.18}, "film": {"formula": "Y5Ge3", "space_group": "P6_3/mcm", "lattice_lengths_A": [8.473, 8.473, 6.415], "face": "(10-10)", "cells_in_the_ending": 1, "outer_planes_before_relaxing": "Y₂, Y₂ at 0.7 Å, Ge₂ at 1.1 Å, Ge₂ at 2.7 Å", "on_the_relaxed_bare_face": "each element's outermost atom lies at a depth of 0.0 Å for Y and 0.7 Å for Ge", "note": "The lattice lengths are the unstrained crystal's, and the bare levels the strained film's.", "bare_work_function_eV": 3.07}, "fit": "1 cell of Y₅Ge₃(10-10) on 6 of BN(110), with [0001] along [1-1-1], in 55.3 Å² and 164 atoms; the film is strained by +4.4% and −2.5% in the plane and −0.5% along its normal", "values": {"electron_barrier_eV": 2.19, "hole_barrier_eV": 3.61, "work_of_separation_J_per_m2": 1.94, "shortest_distance_across_A": 2.26, "interface_dipole_eV": -1.3}, "standard_errors": {}, "definitions": {"electron_barrier_eV": "The substrate's conduction edge less the Fermi level.", "hole_barrier_eV": "The Fermi level less the substrate's valence edge.", "work_of_separation_J_per_m2": "The energy to part the interface into two relaxed slabs, with the film still strained.", "shortest_distance_across_A": "The shortest distance between an atom of the substrate and one of the film.", "interface_dipole_eV": "How far joining raises the film's levels against the substrate's, from where a common vacuum level puts them."}, "search": ["the learned potential PET-MAD, with D3's dispersion, relaxed 30 placings of 3 pairs of endings, and has a work of separation of 1.89 J/m² for this one", "BN ends, before relaxing and in one cell of its face, in BN, BN at 1.3 Å, BN at 2.6 Å", "Y₅Ge₃ ends, before relaxing and in one cell of its face, in Y₂, Y₂ at 0.7 Å, Ge₂ at 1.1 Å, Ge₂ at 2.7 Å"], "other_endings": ["in the same DFT with Y₅Ge₃ ending in Ge₂, Y₂ at 0.4 Å, Y₂ at 1.1 Å, Y₂Ge₂ at 2.9 Å, which ranks 0.35 J/m² behind: electron barrier 3.12 eV, hole barrier 2.67 eV, dipole −0.99 eV and work of separation 1.55 J/m², with a bare work function of 4.32 eV for Y₅Ge₃ and Ge–N nearest across (its joined cell's furthest atom, of Y, moved 0.43 Å)", "in the same DFT with Y₅Ge₃ ending in Y₂Ge₂, Y₂ at 1.8 Å, Y₂ at 2.4 Å, Ge₂ at 2.9 Å, which ranks 0.79 J/m² behind: electron barrier 2.19 eV, hole barrier 3.60 eV, dipole −1.41 eV and work of separation 1.15 J/m², with a bare work function of 2.96 eV for Y₅Ge₃ and Ge–B nearest across (its joined cell's furthest atom, of Y, moved 0.59 Å)"], "bonding": "shortest distance across 2.26 Å (Y–N, the film's atom first); contacts within 1.17 times their covalent radii and 0.7 Å of both atoms' shortest: Y–N 12.7 per nm² at 2.26–2.95 Å, Y–B 12.7 per nm² at 2.49–3.01 Å", "structure": {"cell_A": [[5.106, 3.611, 0.0], [-5.106, 7.221, 0.0], [0.0, 0.0, 40.96]], "symbols": "B N B N B N B N B N B N B N B N B N B N B N B N B N B N B N B N B N B N B N B N B N B N B N B N B N B N B N B N B N B N B N B N B N B N B N B N B N B N B N B N B N B N B N B N B N B N B N B N B N B N B N B N B N B N B N B N B N B N B N B N B N B N B N B N B N B N Y Y Ge Ge Y Y Y Y Ge Ge Ge Ge Y Y Y Y Y Y Ge Ge Y Y Y Y Ge Ge Ge Ge Y Y Y Y", "substrate_atoms": 132, "positions_from_the_learned_potential_A": [[-2.55, 7.03, 6.94], [-1.28, 6.38, 6.72], [-1.28, 5.41, 7.94], [-2.55, 4.53, 7.96], [2.55, 7.22, 9.28], [-1.28, 6.32, 9.27], [-1.28, 5.42, 10.54], [-2.55, 4.51, 10.54], [-2.55, 7.22, 11.81], [-1.28, 6.32, 11.81], [-1.28, 5.42, 13.09], [-2.55, 4.51, 13.09], [-2.55, 3.61, 14.37], [-1.28, 6.32, 14.37], [-1.28, 5.42, 15.64], [-2.55, 4.51, 15.64], [2.55, 7.22, 16.88], [-1.28, 6.33, 16.93], [-1.28, 5.43, 18.21], [-2.55, 4.54, 18.23], [2.56, 7.06, 19.26], [-1.28, 6.36, 19.48], [2.55, 3.42, 6.94], [3.83, 2.76, 6.72], [-1.28, 9.02, 7.94], [-2.55, 8.14, 7.96], [-2.55, 7.22, 9.28], [-1.28, 9.93, 9.27], [-1.28, 9.03, 10.54], [-2.55, 8.12, 10.54], [2.55, 3.61, 11.81], [-1.28, 9.93, 11.81], [-1.28, 9.03, 13.09], [-2.55, 8.12, 13.09], [-2.55, 7.22, 14.37], [3.83, 2.71, 14.37], [-1.28, 9.03, 15.64], [-2.55, 8.12, 15.64], [-2.55, 7.22, 16.88], [3.83, 2.71, 16.92], [-1.27, 9.04, 18.2], [-2.55, 8.15, 18.21], [-2.55, 7.07, 19.23], [3.83, 2.75, 19.48], [-0.0, 3.42, 6.94], [1.28, 2.76, 6.72], [1.28, 1.8, 7.94], [-0.0, 0.92, 7.96], [0.0, 10.83, 9.28], [1.28, 2.71, 9.27], [1.28, 1.81, 10.54], [0.0, 0.9, 10.54], [-0.0, 3.61, 11.81], [1.28, 2.71, 11.81], [1.28, 1.81, 13.09], [0.0, 0.9, 13.09], [5.11, 3.61, 14.37], [1.28, 2.71, 14.37], [1.28, 1.81, 15.64], [0.0, 0.9, 15.64], [-5.1, 7.22, 16.9], [1.28, 2.71, 16.92], [1.27, 1.8, 18.18], [0.0, 0.93, 18.2], [0.01, 10.81, 19.41], [1.25, 2.76, 19.47], [-0.0, 7.03, 6.94], [1.28, 6.38, 6.72], [1.28, 5.41, 7.94], [-0.0, 4.53, 7.96], [0.0, 3.61, 9.28], [1.28, 6.32, 9.27], [1.28, 5.42, 10.54], [0.0, 4.51, 10.54], [-0.0, 7.22, 11.81], [1.28, 6.32, 11.81], [1.28, 5.42, 13.09], [0.0, 4.51, 13.09], [0.0, 3.61, 14.37], [1.28, 6.32, 14.37], [1.28, 5.42, 15.64], [-0.0, 4.51, 15.64], [-0.0, 3.61, 16.87], [1.28, 6.32, 16.92], [1.28, 5.43, 18.18], [0.0, 4.56, 18.19], [0.01, 3.49, 19.21], [1.29, 6.36, 19.44], [-0.0, 10.64, 6.94], [-3.83, 6.38, 6.72], [1.28, 9.02, 7.94], [-0.0, 8.14, 7.96], [0.0, 7.22, 9.28], [-3.83, 6.32, 9.27], [1.28, 9.03, 10.54], [0.0, 8.12, 10.54], [-0.0, 10.83, 11.81], [-3.83, 6.32, 11.81], [1.28, 9.03, 13.09], [-0.0, 8.12, 13.09], [0.0, 7.22, 14.37], [-3.83, 6.32, 14.37], [1.28, 9.03, 15.64], [-0.0, 8.12, 15.64], [-0.0, 7.23, 16.9], [-3.83, 6.32, 16.93], [1.27, 9.03, 18.22], [-0.0, 8.16, 18.22], [-0.02, 7.18, 19.4], [-3.82, 6.37, 19.5], [2.55, 7.03, 6.94], [-1.28, 2.76, 6.72], [3.83, 5.41, 7.94], [2.55, 4.53, 7.96], [2.55, 3.61, 9.28], [-1.28, 2.71, 9.27], [3.83, 5.42, 10.54], [2.55, 4.51, 10.54], [2.55, 7.22, 11.81], [-1.28, 2.71, 11.81], [3.83, 5.42, 13.09], [2.55, 4.51, 13.09], [2.55, 3.61, 14.37], [-1.28, 2.71, 14.37], [3.83, 5.42, 15.64], [2.55, 4.51, 15.64], [2.56, 3.6, 16.88], [-1.28, 2.71, 16.91], [-1.27, 1.8, 18.17], [2.56, 4.53, 18.23], [2.55, 3.43, 19.29], [-1.26, 2.77, 19.44], [2.88, 2.49, 34.24], [-2.8, 5.13, 34.24], [-0.59, 7.4, 34.01], [-4.44, 7.43, 34.01], [0.67, 5.62, 32.33], [-0.6, 2.0, 32.32], [0.04, 9.22, 31.67], [-2.52, 7.42, 31.66], [-2.2, 4.28, 31.47], [2.29, 3.34, 31.47], [-0.24, 6.91, 29.7], [0.31, 0.71, 29.7], [2.59, 5.62, 29.28], [0.03, 3.81, 29.28], [-3.17, 5.64, 28.65], [-1.86, 9.2, 28.65], [0.01, 6.57, 26.86], [0.06, 1.06, 26.86], [1.89, 3.89, 26.86], [-1.82, 3.73, 26.86], [-1.92, 9.2, 25.0], [-3.22, 5.6, 25.01], [2.67, 5.58, 24.49], [0.01, 3.91, 24.47], [0.38, 0.64, 24.03], [-0.27, 7.0, 24.05], [2.27, 3.46, 22.55], [-2.23, 4.19, 22.48], [-0.25, 9.39, 21.6], [-2.45, 7.0, 21.82], [-0.28, 2.09, 21.48], [0.68, 5.73, 21.54]], "relaxed_positions_A": [[-2.55, 7.03, 6.94], [-1.28, 6.38, 6.72], [-1.28, 5.41, 7.94], [-2.55, 4.53, 7.96], [2.55, 7.22, 9.28], [-1.28, 6.32, 9.27], [-1.28, 5.42, 10.54], [-2.55, 4.51, 10.54], [-2.55, 7.22, 11.81], [-1.28, 6.32, 11.81], [-1.28, 5.42, 13.09], [-2.55, 4.51, 13.09], [-2.55, 3.61, 14.37], [-1.28, 6.32, 14.37], [-1.28, 5.42, 15.64], [-2.55, 4.51, 15.64], [2.55, 7.21, 16.9], [-1.28, 6.32, 16.92], [-1.29, 5.42, 18.22], [-2.55, 4.52, 18.22], [2.57, 7.07, 19.29], [-1.3, 6.36, 19.46], [2.55, 3.42, 6.94], [3.83, 2.76, 6.72], [-1.28, 9.02, 7.94], [-2.55, 8.14, 7.96], [-2.55, 7.22, 9.28], [-1.28, 9.93, 9.27], [-1.28, 9.03, 10.54], [-2.55, 8.12, 10.54], [2.55, 3.61, 11.81], [-1.28, 9.93, 11.81], [-1.28, 9.03, 13.09], [-2.55, 8.12, 13.09], [-2.55, 7.22, 14.37], [3.83, 2.71, 14.37], [-1.28, 9.03, 15.64], [-2.55, 8.12, 15.64], [-2.56, 7.21, 16.89], [3.83, 2.7, 16.91], [-1.25, 9.03, 18.23], [-2.56, 8.14, 18.19], [-2.57, 7.02, 19.16], [3.83, 2.71, 19.46], [-0.0, 3.42, 6.94], [1.28, 2.76, 6.72], [1.28, 1.8, 7.94], [-0.0, 0.92, 7.96], [0.0, 10.83, 9.28], [1.28, 2.71, 9.27], [1.28, 1.81, 10.54], [0.0, 0.9, 10.54], [0.0, 3.61, 11.81], [1.28, 2.71, 11.81], [1.28, 1.81, 13.09], [0.0, 0.9, 13.09], [5.11, 3.61, 14.37], [1.28, 2.71, 14.37], [1.28, 1.81, 15.64], [0.0, 0.9, 15.64], [-5.11, 7.21, 16.93], [1.28, 2.71, 16.91], [1.25, 1.79, 18.2], [-0.0, 0.91, 18.2], [-0.0, 10.84, 19.51], [1.24, 2.76, 19.47], [-0.0, 7.03, 6.94], [1.28, 6.38, 6.72], [1.28, 5.41, 7.94], [-0.0, 4.53, 7.96], [0.0, 3.61, 9.28], [1.28, 6.32, 9.27], [1.28, 5.42, 10.54], [0.0, 4.51, 10.54], [0.0, 7.22, 11.81], [1.28, 6.32, 11.81], [1.28, 5.42, 13.09], [0.0, 4.51, 13.09], [0.0, 3.61, 14.37], [1.28, 6.32, 14.37], [1.28, 5.42, 15.64], [0.0, 4.51, 15.64], [-0.0, 3.6, 16.88], [1.28, 6.32, 16.91], [1.29, 5.42, 18.21], [-0.0, 4.55, 18.2], [-0.0, 3.46, 19.18], [1.3, 6.34, 19.43], [-0.0, 10.64, 6.94], [-3.83, 6.38, 6.72], [1.28, 9.02, 7.94], [-0.0, 8.14, 7.96], [0.0, 7.22, 9.28], [-3.83, 6.32, 9.27], [1.28, 9.03, 10.54], [0.0, 8.12, 10.54], [0.0, 10.83, 11.81], [-3.83, 6.32, 11.81], [1.28, 9.03, 13.09], [0.0, 8.12, 13.09], [0.0, 7.22, 14.37], [-3.83, 6.32, 14.37], [1.28, 9.03, 15.64], [0.0, 8.12, 15.64], [0.0, 7.23, 16.94], [-3.83, 6.31, 16.92], [1.27, 9.01, 18.24], [0.01, 8.14, 18.23], [-0.02, 7.19, 19.52], [-3.81, 6.36, 19.49], [2.55, 7.03, 6.94], [-1.28, 2.76, 6.72], [3.83, 5.41, 7.94], [2.55, 4.53, 7.96], [2.55, 3.61, 9.28], [-1.28, 2.71, 9.27], [3.83, 5.42, 10.54], [2.55, 4.51, 10.54], [2.55, 7.22, 11.81], [-1.28, 2.71, 11.81], [3.83, 5.42, 13.09], [2.55, 4.51, 13.09], [2.55, 3.61, 14.37], [-1.28, 2.71, 14.37], [3.83, 5.42, 15.64], [2.55, 4.51, 15.64], [2.56, 3.6, 16.91], [-1.28, 2.7, 16.91], [-1.27, 1.77, 18.2], [2.56, 4.5, 18.23], [2.57, 3.43, 19.37], [-1.25, 2.75, 19.44], [3.18, 2.42, 34.23], [-2.5, 5.05, 34.23], [-0.29, 7.33, 34.01], [-4.13, 7.36, 34.0], [0.98, 5.54, 32.32], [-0.29, 1.93, 32.32], [0.35, 9.14, 31.66], [-2.21, 7.35, 31.65], [-1.9, 4.2, 31.46], [2.59, 3.27, 31.46], [0.06, 6.84, 29.69], [0.62, 0.63, 29.69], [2.89, 5.54, 29.27], [0.34, 3.74, 29.27], [-2.87, 5.57, 28.65], [-1.56, 9.13, 28.65], [0.31, 6.49, 26.85], [0.37, 0.98, 26.86], [2.2, 3.82, 26.86], [-1.52, 3.66, 26.85], [-1.62, 9.11, 24.96], [-2.95, 5.54, 25.0], [3.0, 5.49, 24.54], [0.31, 3.85, 24.46], [0.69, 0.62, 23.98], [0.04, 6.92, 24.03], [2.52, 3.37, 22.46], [-1.92, 4.11, 22.48], [-0.03, 9.41, 21.55], [-1.95, 6.81, 21.73], [-0.08, 2.0, 21.44], [1.18, 5.77, 21.61]], "largest_force_eV_per_A": 0.066}, "run_times": ["structure search with the learned potential PET-MAD and D3 (164 atoms): 495 s on 16 vCPUs (AMD EPYC).", "r²SCAN+rVV10 potentials and edges of a bulk crystal in our DFT code (2 atoms): 5 s on 16 vCPUs (AMD EPYC).", "HSE06 band edges of a bulk crystal in our DFT code (2 atoms): 6 s on 16 vCPUs (AMD EPYC).", "r²SCAN+rVV10 relaxation of a slab in our DFT code, 8 runs (32 to 164 atoms): 68 to 1,841 s each on 16 vCPUs (Intel Xeon).", "r²SCAN+rVV10 single point of a slab in our DFT code, 7 runs (32 to 164 atoms): 52 to 410 s each on 16 vCPUs (Intel Xeon)."]}